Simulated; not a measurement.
{"material": "Fm-3m PrH₂(111) on I4₁/amd ZrSiO₄(100)", "family": "metals on semiconductors and insulators", "design": {"substrate": "ZrSiO4", "film": "PrH2", "fit": 1}, "method": "One abrupt interface between two stoichiometric slabs in vacuum, at 0 K, with the film strained to the substrate. Indices are on the axes of each space group's standard setting. Each crystal was relaxed beforehand in r²SCAN+rVV10 in VASP. The learned potential PET-MAD ranked its faces and endings, and with D3 chose the arrangement, and but for magnetic metals and some other magnets set the film's thinning and inner displacements and each slab's far face, which DFT holds as they are. r²SCAN+rVV10 in our DFT code (PAW, 480 eV, dipole correction) relaxed up to 6 Å on each side of the interface, and the same atoms of each slab alone, for up to three pairs of endings. The values are those of the pair with the highest work of separation less the cost of its two cuts, which is the potential's less what the bare slabs gain in DFT. Band edges are those of the unstrained bulk crystals in HSE06, plus any spin–orbit shift from r²SCAN in VASP, lined up by the atoms' potentials in each slab's middle, and followed to the interface along any field there.", "check_against_measurements": {"summary": "The barriers were compared with published measurements on 249 pairs, whatever face was measured and with a pair's two barriers related by its measured gap, and were 0.45 eV off for electrons and 0.53 for holes (root mean square), with the largest misses on wide gaps. Their differences between two substrates under one metal beat predicting none, though for electrons only narrowly without the gaps of over 5 eV, but those between two metals on one substrate didn't: they were 0.44 eV off against 0.38, though 70% of those measured at 0.2 eV or more had the right sign. The works were compared with those of 62 pairs, mostly from liquid drops on ceramics or glass and then raised by 28% (the median by which the solid metals' calculated surface energies exceed their liquids' measured surface tensions), and were 0.76 J/m² too high on average, most of all on nitrides, SiC and diamond, and their differences were worse than predicting none (1.04 against 0.54 J/m²). The dipole is unchecked. Where two metals' barriers were calculated to differ by 0.65 eV or more, the measured difference was typically a third of that, so a ranking of metals is the calculation's, and may not hold in real contacts. The 25 electron barriers that were calculated at 0.6 eV or less, with 1.5 eV or more for holes, were 0.5 eV too low on average. About a fifth of the library was added after this comparison: most of its magnets, ordered alloys and semimetals, every crystal of over 24 atoms, and those with Pr, Nd or a noble gas. Eleven electron barriers with those metals, seven of them Cr's, were then 0.77 eV off, or 0.43 without Cr on BN, which was 2.2 eV too low. Three more were stopped unfinished.", "properties": {"electron barrier": {"bar": "missed, with an error in a change of substrate of 0.63 eV, against a bar of 0.40 and 1.31 for predicting no change", "least_change_taken_as_resolved": "0.65 eV"}, "hole barrier": {"bar": "missed, with an error in a change of substrate of 0.80 eV, against a bar of 0.40 and 1.71 for predicting no change", "least_change_taken_as_resolved": "0.8 eV"}}, "failed": {"a barrier's change between two metals on one substrate": "an error of 0.44 eV, against a bar of 0.40 and 0.38 for predicting no change", "work of separation": "an error in a change of 1.04 J/m², against a bar of 0.45 and 0.54 for predicting no change"}}, "known_limit": "Against measurements of liquid metals on crystals with a gap, this method's works of separation did worse than predicting no change. They are those of ideal, clean faces, and can be many times the measured ones, above all on diamond, SiC and nitrides.", "warnings": ["The 4f electrons of Pr are held in the core, as for a trivalent atom, by pslibrary's PAW files with an added f projector that was set by agreement with VASP.", "Nothing tests how far the two crystals would react in time, or whether this interface could be grown. Other faces, endings or oxygen contents can give very different values."], "caution": "Some of these results are doubtful; see the notes after them.", "substrate": {"formula": "ZrSiO4", "space_group": "I4_1/amd", "lattice_lengths_A": [6.605, 6.605, 5.99], "face": "(100)", "cells_in_the_ending": 1, "outer_planes_before_relaxing": "O₂, Zr₂Si₂O₄ at 1.2 Å, O₂ at 2.4 Å", "on_the_relaxed_bare_face": "each element's outermost atom lies at a depth of 0.0 Å for O, 1.1 Å for Si and 1.2 Å for Zr", "hse06_gap_eV": 6.49, "r2scan_rvv10_gap_without_spin_orbit_coupling_eV": 5.27, "spin_orbit_coupling_included": true, "bare_ionisation_energy_eV": 9.0, "bare_electron_affinity_eV": 2.51}, "film": {"formula": "PrH2", "space_group": "Fm-3m", "lattice_lengths_A": [5.542, 5.542, 5.542], "face": "(111)", "cells_in_the_ending": 1, "outer_planes_before_relaxing": "H, Pr at 0.8 Å, H at 1.6 Å", "on_the_relaxed_bare_face": "each element's outermost atom lies at a depth of 0.0 Å for H and 1.0 Å for Pr", "note": "The lattice lengths are the unstrained crystal's, and the bare levels the strained film's.", "bare_work_function_eV": 2.9}, "fit": "6 cells of PrH₂(111) on 2 of ZrSiO₄(100), with [1-21] along [010], in 79.1 Å² and 216 atoms; the film is strained by +1.9% and −2.7% in the plane and +0.2% along its normal", "values": {"electron_barrier_eV": 0.7, "hole_barrier_eV": 5.79, "work_of_separation_J_per_m2": 1.31, "shortest_distance_across_A": 1.96, "interface_dipole_eV": -0.32}, "standard_errors": {}, "definitions": {"electron_barrier_eV": "The substrate's conduction edge less the Fermi level.", "hole_barrier_eV": "The Fermi level less the substrate's valence edge.", "work_of_separation_J_per_m2": "The energy to part the interface into two relaxed slabs, with the film still strained.", "shortest_distance_across_A": "The shortest distance between an atom of the substrate and one of the film.", "interface_dipole_eV": "How far joining raises the film's levels against the substrate's, from where a common vacuum level puts them."}, "search": ["the learned potential PET-MAD, with D3's dispersion, relaxed 32 placings, and has a work of separation of 1.77 J/m² for this one", "ZrSiO₄ ends, before relaxing and in one cell of its face, in O₂, Zr₂Si₂O₄ at 1.2 Å, O₂ at 2.4 Å", "PrH₂ ends, before relaxing and in one cell of its face, in H, Pr at 0.8 Å, H at 1.6 Å", "the potential has no spin, and was given La in place of Pr"], "other_endings": [], "bonding": "shortest distance across 1.96 Å (H–Zr, the film's atom first); contacts within 1.17 times their covalent radii and 0.7 Å of both atoms' shortest: H–Zr 5.1 per nm² at 1.96–2.10 Å, Pr–O 12.6 per nm² at 2.54–3.10 Å", "structure": {"cell_A": [[0.0, 6.605, 0.0], [-11.979, 0.0, 0.0], [0.0, 0.0, 44.8]], "symbols": "O O Zr Zr Si Si O O O O O O O O Zr Zr Si Si O O O O O O O O Zr Zr Si Si O O O O O O O O Zr Zr Si Si O O O O O O O O Zr Zr Si Si O O O O O O O O Zr Zr Si Si O O O O O O O O Zr Zr Si Si O O O O O O O O Zr Zr Si Si O O O O O O O O Zr Zr Si Si O O O O O O O O Zr Zr Si Si O O O O O O O O Zr Zr Si Si O O O O O O O O Zr Zr Si Si O O O O O O H Pr H H Pr H H Pr H H Pr H H Pr H H Pr H H Pr H H Pr H H Pr H H Pr H H Pr H H Pr H H Pr H H Pr H H Pr H H Pr H H Pr H H Pr H H Pr H H Pr H H Pr H H Pr H H Pr H H Pr H", "substrate_atoms": 144, "positions_from_the_learned_potential_A": [[-1.24, 3.3, 6.65], [-0.26, 6.6, 6.65], [-4.56, 6.6, 7.87], [-2.92, 3.3, 7.87], [-6.02, 3.3, 7.71], [-1.47, 6.6, 7.71], [-4.88, 2.11, 7.7], [-2.6, 1.19, 7.7], [-4.88, 4.49, 7.7], [-2.6, 5.41, 7.7], [-0.49, 6.6, 9.06], [-1.01, 3.3, 9.06], [-4.09, 6.6, 9.91], [-3.4, 3.3, 9.91], [-1.48, 3.3, 11.12], [-6.01, 6.61, 11.12], [-3.0, 6.6, 11.13], [-4.48, 3.3, 11.13], [-1.93, 5.38, 11.13], [-5.55, 4.52, 11.13], [-1.93, 1.22, 11.13], [-5.55, 2.08, 11.13], [-3.42, 3.3, 12.34], [-4.07, 0.0, 12.34], [-1.07, 3.3, 13.21], [-0.42, 0.0, 13.21], [-4.49, 0.0, 14.43], [-2.99, 3.3, 14.43], [-5.99, 3.3, 14.43], [-1.5, 0.0, 14.43], [-4.92, 2.08, 14.43], [-2.57, 1.22, 14.43], [-4.92, 4.52, 14.43], [-2.57, 5.39, 14.43], [-0.42, 0.0, 15.65], [-1.07, 3.3, 15.65], [-4.07, 0.0, 16.51], [-3.42, 3.3, 16.51], [-1.5, 3.3, 17.73], [-5.99, 0.0, 17.73], [-2.99, 0.0, 17.73], [-4.49, 3.3, 17.73], [-1.92, 5.39, 17.73], [-5.57, 4.52, 17.73], [-1.92, 1.22, 17.73], [-5.57, 2.08, 17.73], [-3.42, 3.3, 18.95], [-4.07, 0.0, 18.95], [-1.07, 3.3, 19.82], [-0.42, 0.0, 19.82], [-4.49, 0.0, 20.97], [-3.0, 3.31, 20.96], [-5.99, 3.31, 21.02], [-1.5, 0.0, 21.02], [-4.92, 2.09, 21.05], [-2.56, 1.22, 21.06], [-4.92, 4.53, 21.05], [-2.57, 5.39, 21.05], [-0.46, 6.6, 22.27], [-1.05, 3.31, 22.25], [-4.05, 0.01, 23.15], [-3.43, 3.33, 23.12], [-1.52, 3.3, 24.25], [-5.97, 0.02, 24.26], [-3.01, 0.01, 24.37], [-4.48, 3.33, 24.34], [-1.94, 5.38, 24.43], [-5.58, 4.53, 24.42], [-1.92, 1.22, 24.45], [-5.53, 2.09, 24.38], [-3.46, 3.29, 25.6], [-4.03, 6.56, 25.64], [-7.23, 3.3, 6.65], [-6.25, 6.6, 6.65], [-10.55, 6.6, 7.87], [-8.91, 3.3, 7.87], [-0.03, 3.3, 7.71], [-7.46, 6.6, 7.71], [-10.87, 2.11, 7.7], [-8.59, 1.19, 7.7], [-10.87, 4.49, 7.7], [-8.59, 5.41, 7.7], [-6.48, 6.6, 9.06], [-7.0, 3.3, 9.06], [-10.08, 6.6, 9.91], [-9.39, 3.3, 9.91], [-7.47, 3.3, 11.12], [-0.02, 6.61, 11.12], [-8.99, 6.6, 11.13], [-10.47, 3.3, 11.13], [-7.92, 5.38, 11.13], [-11.54, 4.52, 11.13], [-7.92, 1.22, 11.13], [-11.54, 2.08, 11.13], [-9.41, 3.3, 12.34], [-10.06, 0.0, 12.34], [-7.06, 3.3, 13.21], [-6.41, 0.0, 13.21], [-10.48, 0.0, 14.43], [-8.98, 3.3, 14.43], [0.0, 3.3, 14.43], [-7.49, 0.0, 14.43], [-10.91, 2.08, 14.43], [-8.56, 1.22, 14.43], [-10.91, 4.52, 14.43], [-8.56, 5.39, 14.43], [-6.41, 0.0, 15.65], [-7.06, 3.3, 15.65], [-10.06, 0.0, 16.51], [-9.41, 3.3, 16.51], [-7.49, 3.3, 17.73], [0.0, 0.0, 17.73], [-8.98, 0.0, 17.73], [-10.48, 3.3, 17.73], [-7.91, 5.39, 17.73], [-11.56, 4.52, 17.73], [-7.91, 1.22, 17.73], [-11.56, 2.08, 17.73], [-9.41, 3.3, 18.95], [-10.06, 0.0, 18.95], [-7.06, 3.3, 19.82], [-6.41, 0.0, 19.82], [-10.48, 6.6, 20.97], [-8.99, 3.3, 20.97], [-11.97, 3.3, 21.01], [-7.49, 6.6, 21.01], [-10.91, 2.08, 21.06], [-8.56, 1.22, 21.05], [-10.91, 4.52, 21.05], [-8.55, 5.38, 21.05], [-6.44, 0.0, 22.26], [-7.03, 3.31, 22.27], [-10.05, 6.58, 23.13], [-9.41, 3.29, 23.13], [-7.5, 3.3, 24.28], [-11.97, 6.59, 24.29], [-9.0, 6.59, 24.35], [-10.47, 3.28, 24.34], [-7.9, 5.39, 24.44], [-11.52, 4.52, 24.37], [-7.94, 1.23, 24.4], [-11.57, 2.08, 24.4], [-9.46, 3.31, 25.61], [-10.04, 0.05, 25.6], [-0.65, 4.08, 38.15], [-4.64, 1.84, 37.19], [-2.65, 2.91, 36.41], [-4.63, 1.83, 34.85], [-2.64, 2.89, 33.96], [-0.64, 3.95, 33.1], [-2.63, 2.88, 31.51], [-0.62, 3.96, 30.7], [-4.64, 1.72, 29.74], [-0.6, 4.01, 28.28], [-0.67, 1.73, 27.58], [-2.67, 2.78, 28.19], [-4.64, 4.08, 38.15], [-8.63, 1.84, 37.19], [-6.64, 2.91, 36.41], [-8.63, 1.83, 34.85], [-6.63, 2.89, 33.96], [-4.63, 3.95, 33.1], [-6.62, 2.9, 31.53], [-4.64, 3.96, 30.66], [-8.62, 1.69, 29.75], [-4.67, 3.98, 28.15], [-4.63, 1.71, 27.37], [-6.91, 3.01, 26.28], [-2.64, 0.78, 38.15], [-6.63, 5.15, 37.19], [-4.64, 6.21, 36.41], [-6.63, 5.13, 34.85], [-4.63, 6.2, 33.96], [-2.64, 0.65, 33.1], [-4.64, 6.18, 31.54], [-2.66, 0.62, 30.67], [-6.65, 5.03, 29.84], [-2.66, 0.54, 28.16], [-2.61, 4.94, 27.33], [-6.5, 0.36, 26.19], [-8.63, 4.08, 38.15], [-0.64, 1.84, 37.19], [-10.63, 2.91, 36.41], [-0.64, 1.83, 34.85], [-10.62, 2.89, 33.96], [-8.63, 3.95, 33.1], [-10.62, 2.88, 31.54], [-8.63, 3.93, 30.67], [-0.67, 1.72, 29.89], [-8.59, 3.84, 28.21], [-8.68, 1.64, 27.35], [-0.95, 3.59, 26.17], [-6.64, 0.78, 38.15], [-10.63, 5.15, 37.19], [-8.64, 6.21, 36.41], [-10.62, 5.13, 34.85], [-8.63, 6.2, 33.96], [-6.63, 0.65, 33.1], [-8.62, 6.18, 31.51], [-6.61, 0.66, 30.69], [-10.61, 5.02, 29.76], [-6.61, 0.72, 28.29], [-6.67, 5.06, 27.52], [-8.66, 6.03, 27.97], [-10.63, 0.78, 38.15], [-2.64, 5.15, 37.19], [-0.65, 6.21, 36.41], [-2.64, 5.13, 34.85], [-0.64, 6.2, 33.96], [-10.62, 0.65, 33.1], [-0.65, 6.2, 31.53], [-10.63, 0.65, 30.68], [-2.62, 5.0, 29.73], [-10.69, 0.6, 28.23], [-10.6, 4.95, 27.37], [-0.52, 6.27, 26.33]], "relaxed_positions_A": [[-1.24, 3.3, 6.65], [-0.26, 6.6, 6.65], [-4.56, 6.6, 7.87], [-2.92, 3.3, 7.87], [-6.02, 3.3, 7.71], [-1.47, 6.6, 7.71], [-4.88, 2.11, 7.7], [-2.6, 1.19, 7.7], [-4.88, 4.49, 7.7], [-2.6, 5.41, 7.7], [-0.49, 6.6, 9.06], [-1.01, 3.3, 9.06], [-4.09, 6.6, 9.91], [-3.4, 3.3, 9.91], [-1.48, 3.3, 11.12], [-6.01, 6.61, 11.12], [-3.0, 6.6, 11.13], [-4.48, 3.3, 11.13], [-1.93, 5.38, 11.13], [-5.55, 4.52, 11.13], [-1.93, 1.22, 11.13], [-5.55, 2.08, 11.13], [-3.42, 3.3, 12.34], [-4.07, 0.0, 12.34], [-1.07, 3.3, 13.21], [-0.42, 0.0, 13.21], [-4.49, 0.0, 14.43], [-2.99, 3.3, 14.43], [-5.99, 3.3, 14.43], [-1.5, 0.0, 14.43], [-4.92, 2.08, 14.43], [-2.57, 1.22, 14.43], [-4.92, 4.52, 14.43], [-2.57, 5.39, 14.43], [-0.42, 0.0, 15.65], [-1.07, 3.3, 15.65], [-4.07, 0.0, 16.51], [-3.42, 3.3, 16.51], [-1.5, 3.3, 17.73], [-5.99, 0.0, 17.73], [-2.99, 0.0, 17.73], [-4.49, 3.3, 17.73], [-1.92, 5.39, 17.73], [-5.57, 4.52, 17.73], [-1.92, 1.22, 17.73], [-5.57, 2.08, 17.73], [-3.42, 3.3, 18.95], [-4.07, 0.0, 18.95], [-1.07, 3.3, 19.82], [-0.42, 0.0, 19.82], [-4.5, 0.01, 21.04], [-3.0, 3.31, 21.03], [-6.0, 3.31, 21.04], [-1.5, 0.0, 21.03], [-4.92, 2.09, 21.03], [-2.58, 1.22, 21.04], [-4.93, 4.53, 21.04], [-2.58, 5.39, 21.03], [-0.44, 6.61, 22.25], [-1.07, 3.3, 22.24], [-4.06, 0.02, 23.15], [-3.46, 3.33, 23.12], [-1.54, 3.29, 24.3], [-5.98, 0.01, 24.33], [-3.02, 0.0, 24.39], [-4.5, 3.33, 24.36], [-1.96, 5.38, 24.4], [-5.6, 4.53, 24.44], [-1.93, 1.21, 24.44], [-5.55, 2.09, 24.37], [-3.45, 3.28, 25.59], [-4.04, 6.56, 25.65], [-7.23, 3.3, 6.65], [-6.25, 6.6, 6.65], [-10.55, 6.6, 7.87], [-8.91, 3.3, 7.87], [-0.03, 3.3, 7.71], [-7.46, 6.6, 7.71], [-10.87, 2.11, 7.7], [-8.59, 1.19, 7.7], [-10.87, 4.49, 7.7], [-8.59, 5.41, 7.7], [-6.48, 6.6, 9.06], [-7.0, 3.3, 9.06], [-10.08, 6.6, 9.91], [-9.39, 3.3, 9.91], [-7.47, 3.3, 11.12], [-0.02, 6.61, 11.12], [-8.99, 6.6, 11.13], [-10.47, 3.3, 11.13], [-7.92, 5.38, 11.13], [-11.54, 4.52, 11.13], [-7.92, 1.22, 11.13], [-11.54, 2.08, 11.13], [-9.41, 3.3, 12.34], [-10.06, 0.0, 12.34], [-7.06, 3.3, 13.21], [-6.41, 0.0, 13.21], [-10.48, 0.0, 14.43], [-8.98, 3.3, 14.43], [0.0, 3.3, 14.43], [-7.49, 0.0, 14.43], [-10.91, 2.08, 14.43], [-8.56, 1.22, 14.43], [-10.91, 4.52, 14.43], [-8.56, 5.39, 14.43], [-6.41, 0.0, 15.65], [-7.06, 3.3, 15.65], [-10.06, 0.0, 16.51], [-9.41, 3.3, 16.51], [-7.49, 3.3, 17.73], [0.0, 0.0, 17.73], [-8.98, 0.0, 17.73], [-10.48, 3.3, 17.73], [-7.91, 5.39, 17.73], [-11.56, 4.52, 17.73], [-7.91, 1.22, 17.73], [-11.56, 2.08, 17.73], [-9.41, 3.3, 18.95], [-10.06, 0.0, 18.95], [-7.06, 3.3, 19.82], [-6.41, 0.0, 19.82], [-10.48, 6.61, 21.04], [-8.99, 3.3, 21.04], [-11.98, 3.3, 21.03], [-7.5, 6.61, 21.03], [-10.91, 2.08, 21.03], [-8.57, 1.22, 21.02], [-10.9, 4.52, 21.04], [-8.56, 5.38, 21.03], [-6.43, 0.02, 22.25], [-7.07, 3.3, 22.26], [-10.04, 6.61, 23.1], [-9.44, 3.25, 23.15], [-7.53, 3.3, 24.35], [-11.98, 6.56, 24.33], [-9.02, 6.59, 24.38], [-10.49, 3.26, 24.39], [-7.93, 5.38, 24.39], [-11.55, 4.49, 24.36], [-7.96, 1.22, 24.46], [-11.6, 2.07, 24.47], [-9.46, 3.3, 25.64], [-10.15, 0.02, 25.54], [-0.61, 4.08, 38.03], [-4.6, 1.84, 37.07], [-2.61, 2.91, 36.29], [-4.6, 1.83, 34.74], [-2.6, 2.89, 33.85], [-0.61, 3.95, 32.98], [-2.6, 2.85, 31.41], [-0.58, 3.97, 30.64], [-4.56, 1.72, 29.76], [-0.55, 3.97, 28.24], [-0.6, 1.7, 27.56], [-2.59, 2.76, 28.13], [-4.6, 4.08, 38.03], [-8.6, 1.84, 37.07], [-6.61, 2.91, 36.29], [-8.59, 1.83, 34.74], [-6.6, 2.89, 33.85], [-4.6, 3.95, 32.98], [-6.59, 2.9, 31.47], [-4.61, 3.96, 30.65], [-8.6, 1.69, 29.79], [-4.58, 3.93, 28.13], [-4.59, 1.69, 27.44], [-6.91, 3.06, 26.31], [-2.61, 0.78, 38.03], [-6.6, 5.15, 37.07], [-4.61, 6.21, 36.29], [-6.6, 5.13, 34.74], [-4.6, 6.2, 33.85], [-2.6, 0.65, 32.98], [-4.61, 6.18, 31.46], [-2.62, 0.58, 30.64], [-6.61, 5.02, 29.94], [-2.6, 0.54, 28.15], [-2.58, 4.94, 27.39], [-6.41, 0.26, 26.23], [-8.6, 4.08, 38.03], [-0.61, 1.84, 37.07], [-10.6, 2.91, 36.29], [-0.61, 1.83, 34.74], [-10.59, 2.89, 33.85], [-8.59, 3.95, 32.98], [-10.6, 2.87, 31.46], [-8.6, 3.93, 30.66], [-0.65, 1.7, 29.82], [-8.57, 3.91, 28.29], [-8.57, 1.66, 27.46], [-1.04, 3.52, 26.18], [-6.6, 0.78, 38.03], [-10.59, 5.15, 37.07], [-8.6, 6.21, 36.29], [-10.59, 5.13, 34.74], [-8.59, 6.2, 33.85], [-6.6, 0.65, 32.98], [-8.59, 6.19, 31.44], [-6.59, 0.68, 30.65], [-10.57, 5.01, 29.8], [-6.58, 0.66, 28.33], [-6.63, 5.02, 27.69], [-8.48, 6.03, 27.12], [-10.59, 0.78, 38.03], [-2.61, 5.15, 37.07], [-0.62, 6.21, 36.29], [-2.6, 5.13, 34.74], [-0.61, 6.2, 33.85], [-10.59, 0.65, 32.98], [-0.6, 6.19, 31.46], [-10.59, 0.64, 30.61], [-2.6, 4.96, 29.72], [-10.58, 0.6, 28.22], [-10.47, 5.01, 27.47], [-0.53, 6.26, 26.35]], "largest_force_eV_per_A": 0.058}, "notes_on_the_results": {"warnings": ["The joined cell has rearranged, moving an atom of H in PrH₂ by 2.5 Å, and another search could end elsewhere."]}, "run_times": ["structure search with the learned potential PET-MAD and D3 (216 atoms): 649 s on 16 vCPUs (AMD EPYC).", "r²SCAN+rVV10 potentials and edges of a bulk crystal in our DFT code (12 atoms): 5 s on 16 vCPUs (AMD EPYC).", "HSE06 band edges of a bulk crystal in our DFT code (12 atoms): 9 s on 16 vCPUs (AMD EPYC).", "r²SCAN+rVV10 relaxation of a slab in our DFT code, 3 runs (72 to 216 atoms): 85 to 2,975 s each on 16 vCPUs (AMD EPYC, Intel Xeon).", "r²SCAN+rVV10 single point of a slab in our DFT code (216 atoms): 371 s on 60 vCPUs (Intel Xeon).", "r²SCAN+rVV10 single point of a slab in our DFT code, 2 runs (72 to 144 atoms): 44 to 164 s each on 16 vCPUs (AMD EPYC)."]}